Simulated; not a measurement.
{"series": "added I (1/8 for each (1×1) cell), on bare (100) faces of the class: metallic nitride", "what_changes": "the material, and with it the slab's cell and thickness", "about": "These values are gathered from the members' own records, and the series may have further members that aren't given here. A pair of members is compared in the methods that have both. The methods disagree on it if two put it in opposite orders, each by more than any stated margin, and it's otherwise too close to tell if one is within that margin. Signs are counted likewise. A percentage is null where the mean size is within the margin. Agreement between methods doesn't show that they're right.", "quantities": [{"quantity": "the mean energy of 1/2 I₂(g) → I(surface), in eV", "methods_and_checks": ["r²SCAN+rVV10, on the lowest structures that a search on learned potentials and DFT's relaxations found. A mean or a change counts from the starting surface. RPBE and rev-vdW-DF2 are single points on the r²SCAN+rVV10 structures and lattice, and of those only rev-vdW-DF2 has dispersion. The cell keeps the untreated lattice, so a modified layer can be strained. Energies have no zero-point, thermal or spin–orbit terms, and none is a barrier. These values haven't been checked against measurements."], "members": [{"member": "bare HfN(100), at 1.2 per nm²", "note": "The added atoms lie on the surface, and break none of its back bonds.", "r²SCAN+rVV10": -3.02, "RPBE": -2.35, "rev-vdW-DF2": -2.61}, {"member": "bare NbN(100), at 1.3 per nm²", "note": "The added atoms lie on the surface, and break none of its back bonds.", "r²SCAN+rVV10": -2.11, "RPBE": -1.44, "rev-vdW-DF2": -1.83}, {"member": "bare TiN(100), at 1.4 per nm²", "note": "The added atoms lie on the surface, and break none of its back bonds.", "r²SCAN+rVV10": -2.12, "RPBE": -1.49, "rev-vdW-DF2": -1.8}, {"member": "bare VN(100), at 1.5 per nm²", "note": "The added atoms lie on the surface, and break none of its back bonds. Its own record lists a doubt.", "r²SCAN+rVV10": -1.57, "RPBE": -0.76, "rev-vdW-DF2": -1.07}, {"member": "bare ZrN(100), at 1.2 per nm²", "note": "The added atoms lie on the surface, and break none of its back bonds.", "r²SCAN+rVV10": -2.82, "RPBE": -2.15, "rev-vdW-DF2": -2.44}], "agreement": {"margin": 0.03, "all methods": {"on_each_member's_sign": {"agree": 5, "disagree": 0}, "on_each_pair's_order": {"agree": 9, "disagree": 0, "too_close_to_tell": 1}}, "RPBE against r²SCAN+rVV10": {"on_each_member's_sign": {"agree": 5, "disagree": 0}, "on_each_pair's_order": {"agree": 9, "disagree": 0, "too_close_to_tell": 1}, "mean_difference": 0.69, "mean_absolute_difference_as_percent_of_the_mean_size": 29.6, "mean_absolute_difference_in_changes_between_members_as_percent_of_their_mean_size": 10.0}, "rev-vdW-DF2 against r²SCAN+rVV10": {"on_each_member's_sign": {"agree": 5, "disagree": 0}, "on_each_pair's_order": {"agree": 9, "disagree": 0, "too_close_to_tell": 1}, "mean_difference": 0.378, "mean_absolute_difference_as_percent_of_the_mean_size": 16.2, "mean_absolute_difference_in_changes_between_members_as_percent_of_their_mean_size": 14.7}}}, {"quantity": "the change of the work function, in eV", "methods_and_checks": ["r²SCAN+rVV10, on the lowest structures that a search on learned potentials and DFT's relaxations found. A mean or a change counts from the starting surface. RPBE and rev-vdW-DF2 are single points on the r²SCAN+rVV10 structures and lattice, and of those only rev-vdW-DF2 has dispersion. The cell keeps the untreated lattice, so a modified layer can be strained. Energies have no zero-point, thermal or spin–orbit terms, and none is a barrier. These values haven't been checked against measurements."], "members": [{"member": "bare HfN(100), at 1.2 per nm²", "r²SCAN+rVV10": 1.21, "RPBE": 1.3, "rev-vdW-DF2": 1.15}, {"member": "bare NbN(100), at 1.3 per nm²", "r²SCAN+rVV10": 1.41, "RPBE": 1.4, "rev-vdW-DF2": 1.25}, {"member": "bare TiN(100), at 1.4 per nm²", "r²SCAN+rVV10": 1.77, "RPBE": 1.77, "rev-vdW-DF2": 1.59}, {"member": "bare VN(100), at 1.5 per nm²", "note": "Its own record lists a doubt.", "r²SCAN+rVV10": 1.7, "RPBE": 1.37, "rev-vdW-DF2": 1.16}, {"member": "bare ZrN(100), at 1.2 per nm²", "r²SCAN+rVV10": 1.52, "RPBE": 1.57, "rev-vdW-DF2": 1.38}], "agreement": {"margin": 0.03, "all methods": {"on_each_member's_sign": {"agree": 5, "disagree": 0}, "on_each_pair's_order": {"agree": 7, "disagree": 2, "too_close_to_tell": 1}}, "RPBE against r²SCAN+rVV10": {"on_each_member's_sign": {"agree": 5, "disagree": 0}, "on_each_pair's_order": {"agree": 8, "disagree": 1, "too_close_to_tell": 1}, "mean_difference": -0.04, "mean_absolute_difference_as_percent_of_the_mean_size": 6.3, "mean_absolute_difference_in_changes_between_members_as_percent_of_their_mean_size": 63.8}, "rev-vdW-DF2 against r²SCAN+rVV10": {"on_each_member's_sign": {"agree": 5, "disagree": 0}, "on_each_pair's_order": {"agree": 7, "disagree": 2, "too_close_to_tell": 1}, "mean_difference": -0.216, "mean_absolute_difference_as_percent_of_the_mean_size": 14.2, "mean_absolute_difference_in_changes_between_members_as_percent_of_their_mean_size": 70.9}}}]}